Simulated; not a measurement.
{"material": "F-43m HfPdSn(110) on P31c Si₃N₄(10-10)", "family": "junctions of semiconductors and insulators", "design": {"substrate": "Si3N4 P31c", "film": "HfPdSn", "fit": 1}, "method": "One abrupt interface between two stoichiometric slabs in vacuum, at 0 K, with the film strained to the substrate. Indices are on the axes of each space group's standard setting. Each crystal was relaxed beforehand in r²SCAN+rVV10 in VASP. The learned potential PET-MAD ranked its faces and endings, and with D3 chose the arrangement, and but for magnetic metals and some other magnets set the film's thinning and inner displacements and each slab's far face, which DFT holds as they are. r²SCAN+rVV10 in our DFT code (PAW, 480 eV, dipole correction) relaxed up to 6 Å on each side of the interface, and the same atoms of each slab alone, for up to three pairs of endings. The values are those of the pair with the highest work of separation less the cost of its two cuts, which is the potential's less what the bare slabs gain in DFT. Band edges are those of the unstrained bulk crystals in HSE06, plus any spin–orbit shift from r²SCAN in VASP, lined up by the atoms' potentials in each slab's middle, and followed to the interface along any field there.", "check_against_measurements": {"summary": "The valence offsets were compared with published measurements on 103 pairs, whatever face was measured, and the conduction offsets on 40, many of them derived from measured gaps. They were 0.91 and 0.93 eV off (root mean square). Half of the valence offsets were within 0.38 eV, but 19 missed by over 1 eV, and the worst by 3.9 eV. Sorted afterwards, those with a face that is said to be made neutral by a partly filled plane, or with a warning of a field, did no better than predicting no change, and those with a gap of over 6 eV were about 1.2 eV off. The work and the dipole are unchecked. About a fifth of the library was added after this comparison: most of its magnets, ordered alloys and semimetals, every crystal of over 24 atoms, and those with Pr, Nd or a noble gas.", "properties": {"valence offset": {"bar": "missed, with a mean error in a change of 0.92 eV, against a bar of 0.35 and 1.76 for predicting no change", "least_change_taken_as_resolved": "0.95 eV"}, "conduction offset": {"bar": "missed, with a mean error in a change of 0.70 eV, against a bar of 0.35 and 1.42 for predicting no change", "least_change_taken_as_resolved": "0.95 eV"}}}, "known_limit": "Our DFT code often warns that a k-mesh, which is shifted off Γ, lacks the crystal's symmetry. For 107 bulk crystals with that warning, the HSE06 gaps were within 0.1 eV of VASP's. Its effect on the slabs is untested.", "warnings": ["Only those faces of Si₃N₄ that have small cells were tried, so it may have one of lower energy.", "Nothing tests how far the two crystals would react in time, or whether this interface could be grown. Other faces, endings or oxygen contents can give very different values."], "caution": "Some of these results are doubtful; see the notes after them.", "substrate": {"formula": "Si3N4", "space_group": "P31c", "lattice_lengths_A": [7.744, 7.744, 5.614], "face": "(10-10)", "cells_in_the_ending": 1, "outer_planes_before_relaxing": "N₂, Si₂N at 0.5 Å, Si at 1.1 Å, Si at 1.7 Å (the cut goes through a plane of N₄, and leaves it partly filled, with N₂)", "on_the_relaxed_bare_face": "each element's outermost atom lies at a depth of 0.0 Å for N and 0.7 Å for Si", "hse06_gap_eV": 6.14, "r2scan_rvv10_gap_without_spin_orbit_coupling_eV": 5.31, "spin_orbit_coupling_included": false, "bare_ionisation_energy_eV": 8.43, "bare_electron_affinity_eV": 2.29}, "film": {"formula": "HfPdSn", "space_group": "F-43m", "lattice_lengths_A": [6.301, 6.301, 6.301], "face": "(110)", "cells_in_the_ending": 1, "outer_planes_before_relaxing": "HfPdSn, HfPdSn at 2.2 Å", "on_the_relaxed_bare_face": "each element's outermost atom lies at a depth of 0.0 Å for Sn, 0.3 Å for Pd and 0.3 Å for Hf", "note": "The lattice lengths are the unstrained crystal's, and the bare levels the strained film's.", "hse06_gap_eV": 0.58, "r2scan_rvv10_gap_without_spin_orbit_coupling_eV": 0.48, "spin_orbit_coupling_included": true, "bare_ionisation_energy_eV": 4.71, "bare_electron_affinity_eV": 4.13}, "fit": "3 cells of HfPdSn(110) on 2 of Si₃N₄(10-10), with [1-1-2] along [1-210], in 86.9 Å² and 258 atoms; the film is strained by +2.9% and +0.4% in the plane and −1.1% along its normal", "values": {"valence_offset_eV": 1.74, "conduction_offset_eV": -3.82, "work_of_separation_J_per_m2": 2.68, "shortest_distance_across_A": 2.03, "interface_dipole_eV": -1.98, "alignment": "straddling (type I), with the lower conduction edge in HfPdSn and the higher valence edge in HfPdSn"}, "standard_errors": {}, "definitions": {"valence_offset_eV": "The film's valence edge less the substrate's.", "conduction_offset_eV": "The film's conduction edge less the substrate's.", "work_of_separation_J_per_m2": "The energy to part the interface into two relaxed slabs, with the film still strained.", "shortest_distance_across_A": "The shortest distance between an atom of the substrate and one of the film.", "interface_dipole_eV": "How far joining raises the film's levels against the substrate's, from where a common vacuum level puts them."}, "search": ["the learned potential PET-MAD, with D3's dispersion, relaxed 64 placings of 2 pairs of endings, and has a work of separation of 2.69 J/m² for this one", "Si₃N₄ ends, before relaxing and in one cell of its face, in N₂, Si₂N at 0.5 Å, Si at 1.1 Å, Si at 1.7 Å (the cut goes through a plane of N₄, and leaves it partly filled, with N₂)", "HfPdSn ends, before relaxing and in one cell of its face, in HfPdSn, HfPdSn at 2.2 Å"], "other_endings": ["in the same DFT with Si₃N₄ ending in Si, SiN at 0.7 Å, N₄ at 1.2 Å, Si at 1.7 Å (the cut goes through a plane of Si₂, and leaves it partly filled, with Si), which ranks 0.21 J/m² behind: valence offset +2.07 eV, conduction offset −3.49 eV, dipole +0.12 eV and work of separation 2.25 J/m², with a bare ionisation energy of 6.66 eV for Si₃N₄ and Hf–N nearest across (its joined cell's furthest atom, of Hf, moved 2.57 Å; less sure, for next to no gap in the joined cell, states deep in a bare slab's gap, a rearranged joined cell and the start of a reaction or of mixing)"], "bonding": "shortest distance across 2.03 Å (Hf–N, the film's atom first); contacts within 1.17 times their covalent radii and 0.7 Å of both atoms' shortest: Hf–N 5.8 per nm² at 2.03–2.17 Å, Sn–N 1.2 per nm² at 2.11 Å, Pd–N 2.3 per nm² at 2.20–2.23 Å, Pd–Si 3.5 per nm² at 2.40–2.83 Å, Sn–Si 2.3 per nm² at 2.55–2.63 Å, Hf–Si 1.2 per nm² at 2.72 Å", "structure": {"cell_A": [[0.0, 7.744, 0.0], [-11.227, 0.0, 0.0], [0.0, 0.0, 56.0]], "symbols": "N N N Si Si Si Si N N N N N Si Si Si Si N N N N N Si Si Si Si N N N N N N Si Si Si Si N N N N N Si Si Si Si N N N N N Si Si Si Si N N N N N N Si Si Si Si N N N N N Si Si Si Si N N N N N Si Si Si Si N N N N N N Si Si Si Si N N N N N Si Si Si Si N N N N N Si Si Si Si N N N N N N Si Si Si Si N N N N N Si Si Si Si N N N N N Si Si Si Si N N N N N N Si Si Si Si N N N N N Si Si Si Si N N N N N Si Si Si Si N N N Hf Pd Sn Hf Pd Sn Hf Pd Sn Hf Pd Sn Hf Pd Sn Hf Pd Sn Hf Pd Sn Hf Pd Sn Hf Pd Sn Hf Pd Sn Hf Pd Sn Hf Pd Sn Hf Pd Sn Hf Pd Sn Hf Pd Sn Hf Pd Sn Hf Pd Sn Hf Pd Sn Hf Pd Sn Hf Pd Sn Hf Pd Sn Hf Pd Sn Hf Pd Sn Hf Pd Sn Hf Pd Sn Hf Pd Sn Hf Pd Sn Hf Pd Sn Hf Pd Sn Hf Pd Sn", "substrate_atoms": 168, "positions_from_the_learned_potential_A": [[-2.83, 3.97, 7.75], [-4.77, 6.24, 7.16], [-4.1, 1.29, 7.35], [-10.55, 0.01, 7.86], [-3.77, 5.33, 8.05], [-3.86, 2.57, 8.36], [-1.45, 3.57, 9.01], [-5.48, 2.8, 9.25], [-2.6, 2.41, 9.55], [-0.17, 0.0, 9.4], [-4.07, 5.55, 9.72], [-1.34, 5.07, 9.92], [-0.02, 6.18, 10.17], [-0.03, 1.43, 10.44], [-2.82, 5.23, 10.84], [-2.83, 2.24, 11.2], [-4.17, 1.18, 11.42], [-1.27, 1.65, 11.7], [-3.12, 3.85, 11.81], [-5.43, 6.54, 11.86], [-2.62, 6.52, 11.96], [-4.03, 7.45, 12.32], [-1.17, 6.43, 12.9], [-1.17, 1.63, 13.45], [-2.81, 4.09, 13.48], [-1.28, 4.9, 13.72], [-2.59, 2.45, 14.0], [-3.97, 7.74, 14.03], [-1.16, 7.74, 14.03], [-5.4, 2.45, 14.05], [-4.08, 4.9, 14.33], [-0.0, 4.09, 14.58], [-3.97, 1.63, 14.6], [-3.97, 6.43, 15.15], [-1.17, 7.43, 15.72], [-5.4, 6.5, 16.14], [-2.59, 6.54, 16.16], [-0.32, 3.87, 16.26], [-4.08, 1.69, 16.34], [-1.28, 1.16, 16.64], [-0.0, 2.3, 16.91], [-0.0, 5.22, 17.3], [-2.81, 1.35, 17.46], [-2.81, 6.17, 17.85], [-4.08, 5.03, 18.12], [-1.28, 5.56, 18.42], [-3.12, 7.74, 18.5], [-5.4, 2.66, 18.6], [-2.59, 2.63, 18.62], [-3.97, 3.56, 19.03], [-1.17, 2.56, 19.61], [-1.17, 5.5, 20.15], [-2.81, 0.22, 20.18], [-1.28, 1.03, 20.43], [-2.59, 6.32, 20.71], [-3.97, 3.87, 20.73], [-1.16, 3.87, 20.73], [-5.4, 6.32, 20.75], [-4.08, 1.03, 21.04], [-0.0, 0.22, 21.28], [-3.97, 5.5, 21.31], [-3.96, 2.56, 21.85], [-1.16, 3.56, 22.43], [-5.39, 2.64, 22.8], [-2.58, 2.68, 22.9], [-0.33, 0.03, 22.98], [-4.11, 5.52, 23.03], [-1.28, 5.03, 23.35], [-0.0, 6.2, 23.61], [-11.21, 1.36, 24.04], [-2.82, 5.18, 24.14], [-2.8, 2.3, 24.59], [-4.08, 1.14, 24.76], [-1.26, 1.69, 25.22], [-3.1, 3.87, 25.26], [-5.44, 6.45, 25.27], [-2.6, 6.5, 25.21], [-4.01, 7.38, 25.63], [-1.2, 6.42, 26.19], [-1.31, 1.5, 26.97], [-2.72, 4.11, 26.96], [-1.21, 4.97, 27.13], [-2.6, 2.46, 27.54], [-1.45, 7.58, 27.47], [-8.44, 3.97, 7.75], [-10.38, 6.24, 7.16], [-9.71, 1.29, 7.35], [-4.94, 0.01, 7.86], [-9.39, 5.33, 8.05], [-9.47, 2.57, 8.36], [-7.07, 3.57, 9.01], [-11.09, 2.8, 9.25], [-8.21, 2.41, 9.55], [-5.78, 0.0, 9.4], [-9.68, 5.55, 9.72], [-6.95, 5.07, 9.92], [-5.63, 6.18, 10.17], [-5.65, 1.43, 10.44], [-8.43, 5.23, 10.84], [-8.44, 2.24, 11.2], [-9.78, 1.18, 11.42], [-6.88, 1.65, 11.7], [-8.73, 3.85, 11.81], [-11.05, 6.54, 11.86], [-8.23, 6.52, 11.96], [-9.64, 7.45, 12.32], [-6.78, 6.43, 12.9], [-6.78, 1.63, 13.45], [-8.42, 4.09, 13.48], [-6.89, 4.9, 13.72], [-8.2, 2.45, 14.0], [-9.58, 7.74, 14.03], [-6.78, 7.74, 14.03], [-11.01, 2.45, 14.05], [-9.7, 4.9, 14.33], [-5.61, 4.09, 14.58], [-9.59, 1.63, 14.6], [-9.59, 6.43, 15.15], [-6.78, 7.43, 15.72], [-11.01, 6.5, 16.14], [-8.2, 6.54, 16.16], [-5.93, 3.87, 16.26], [-9.7, 1.69, 16.34], [-6.89, 1.16, 16.64], [-5.61, 2.3, 16.91], [-5.61, 5.22, 17.3], [-8.42, 1.35, 17.46], [-8.42, 6.17, 17.85], [-9.7, 5.03, 18.12], [-6.89, 5.56, 18.42], [-8.74, 7.74, 18.5], [-11.01, 2.66, 18.6], [-8.2, 2.63, 18.62], [-9.59, 3.56, 19.03], [-6.78, 2.56, 19.61], [-6.78, 5.5, 20.15], [-8.42, 0.22, 20.18], [-6.89, 1.03, 20.43], [-8.2, 6.32, 20.71], [-9.58, 3.87, 20.73], [-6.78, 3.87, 20.73], [-11.01, 6.32, 20.75], [-9.7, 1.03, 21.04], [-5.61, 0.22, 21.28], [-9.59, 5.5, 21.31], [-9.59, 2.56, 21.86], [-6.79, 3.56, 22.42], [-11.01, 2.63, 22.86], [-8.2, 2.65, 22.86], [-5.94, 7.73, 22.95], [-9.72, 5.54, 23.03], [-6.94, 5.03, 23.33], [-5.65, 6.14, 23.58], [-5.6, 1.36, 23.93], [-8.46, 5.27, 24.18], [-8.39, 2.31, 24.56], [-9.69, 1.22, 24.85], [-6.8, 1.78, 25.07], [-8.73, 3.89, 25.22], [-11.0, 6.59, 25.29], [-8.26, 6.63, 25.22], [-9.62, 7.53, 25.86], [-6.88, 6.51, 26.25], [-6.34, 1.78, 26.77], [-8.42, 3.94, 26.91], [-7.31, 5.2, 27.26], [-7.88, 2.34, 27.37], [-6.64, 0.08, 27.32], [-8.31, 4.3, 48.54], [-11.09, 4.27, 48.58], [-10.17, 6.91, 48.84], [-8.3, 0.38, 46.52], [-7.35, 2.96, 46.44], [-6.38, 5.53, 46.46], [-8.3, 4.26, 44.26], [-7.35, 6.83, 44.26], [-10.13, 6.83, 44.26], [-0.81, 5.55, 42.06], [-7.35, 2.96, 42.06], [-6.39, 5.54, 42.06], [-8.3, 4.26, 39.85], [-7.35, 6.83, 39.85], [-10.13, 6.83, 39.85], [-8.3, 0.38, 37.65], [-7.35, 2.96, 37.65], [-10.13, 2.96, 37.65], [-8.3, 4.26, 35.45], [-11.09, 4.25, 35.45], [-10.13, 6.83, 35.45], [-8.32, 0.39, 33.24], [-7.37, 2.97, 33.32], [-6.39, 5.54, 33.26], [-8.41, 4.36, 31.25], [-7.4, 6.87, 31.04], [-10.17, 6.95, 30.84], [-8.16, 0.56, 28.63], [-7.43, 2.92, 29.4], [-6.41, 5.26, 29.17], [-0.83, 1.72, 48.54], [-3.61, 1.69, 48.58], [-2.68, 4.33, 48.84], [-0.81, 5.54, 46.52], [-11.09, 0.38, 46.44], [-10.12, 2.94, 46.46], [-0.81, 1.68, 44.26], [-11.09, 4.25, 44.26], [-2.65, 4.25, 44.26], [-4.56, 2.97, 42.06], [-11.09, 0.38, 42.06], [-10.13, 2.96, 42.06], [-0.81, 1.68, 39.85], [-11.09, 4.25, 39.85], [-2.65, 4.25, 39.85], [-0.81, 5.55, 37.65], [-11.09, 0.38, 37.65], [-2.65, 0.37, 37.65], [-0.81, 1.68, 35.45], [-3.61, 1.67, 35.45], [-2.65, 4.25, 35.45], [-0.81, 5.59, 33.23], [-11.08, 0.41, 33.17], [-10.2, 2.97, 33.22], [-0.73, 1.72, 30.87], [-11.17, 4.36, 30.98], [-2.67, 4.19, 31.11], [-1.26, 5.97, 28.9], [-10.8, 0.61, 28.42], [-10.26, 3.3, 28.67], [-4.57, 6.89, 48.54], [-7.35, 6.85, 48.58], [-6.42, 1.75, 48.84], [-4.55, 2.96, 46.52], [-3.61, 5.54, 46.44], [-2.64, 0.36, 46.46], [-4.56, 6.84, 44.26], [-3.61, 1.67, 44.26], [-6.39, 1.66, 44.26], [-8.3, 0.38, 42.06], [-3.61, 5.54, 42.06], [-2.65, 0.37, 42.06], [-4.56, 6.84, 39.85], [-3.61, 1.67, 39.85], [-6.39, 1.66, 39.85], [-4.56, 2.97, 37.65], [-3.61, 5.54, 37.65], [-6.39, 5.54, 37.65], [-4.56, 6.84, 35.45], [-7.35, 6.83, 35.45], [-6.39, 1.66, 35.45], [-4.53, 2.94, 33.27], [-3.62, 5.54, 33.27], [-2.59, 0.35, 33.26], [-4.55, 6.84, 31.08], [-3.49, 1.59, 31.08], [-6.29, 1.59, 31.23], [-4.29, 2.69, 28.76], [-3.83, 5.27, 28.96], [-4.29, 7.66, 28.14]], "relaxed_positions_A": [[-2.83, 3.97, 7.75], [-4.77, 6.24, 7.16], [-4.1, 1.29, 7.35], [-10.55, 0.01, 7.86], [-3.77, 5.33, 8.05], [-3.86, 2.57, 8.36], [-1.45, 3.57, 9.01], [-5.48, 2.8, 9.25], [-2.6, 2.41, 9.55], [-0.17, 0.0, 9.4], [-4.07, 5.55, 9.72], [-1.34, 5.07, 9.92], [-0.02, 6.18, 10.17], [-0.03, 1.43, 10.44], [-2.82, 5.23, 10.84], [-2.83, 2.24, 11.2], [-4.17, 1.18, 11.42], [-1.27, 1.65, 11.7], [-3.12, 3.85, 11.81], [-5.43, 6.54, 11.86], [-2.62, 6.52, 11.96], [-4.03, 7.45, 12.32], [-1.17, 6.43, 12.9], [-1.17, 1.63, 13.45], [-2.81, 4.09, 13.48], [-1.28, 4.9, 13.72], [-2.59, 2.45, 14.0], [-3.97, 7.74, 14.03], [-1.16, 7.74, 14.03], [-5.4, 2.45, 14.05], [-4.08, 4.9, 14.33], [-0.0, 4.09, 14.58], [-3.97, 1.63, 14.6], [-3.97, 6.43, 15.15], [-1.17, 7.43, 15.72], [-5.4, 6.5, 16.14], [-2.59, 6.54, 16.16], [-0.32, 3.87, 16.26], [-4.08, 1.69, 16.34], [-1.28, 1.16, 16.64], [-0.0, 2.3, 16.91], [-0.0, 5.22, 17.3], [-2.81, 1.35, 17.46], [-2.81, 6.17, 17.85], [-4.08, 5.03, 18.12], [-1.28, 5.56, 18.42], [-3.12, 7.74, 18.5], [-5.4, 2.66, 18.6], [-2.59, 2.63, 18.62], [-3.97, 3.56, 19.03], [-1.17, 2.56, 19.61], [-1.17, 5.5, 20.15], [-2.81, 0.22, 20.18], [-1.28, 1.03, 20.43], [-2.59, 6.32, 20.71], [-3.97, 3.87, 20.73], [-1.16, 3.87, 20.73], [-5.4, 6.32, 20.75], [-4.08, 1.03, 21.04], [-0.0, 0.22, 21.28], [-3.97, 5.5, 21.31], [-3.95, 2.56, 21.85], [-1.15, 3.57, 22.44], [-5.38, 2.63, 22.81], [-2.58, 2.69, 22.9], [-0.31, 0.02, 22.98], [-4.09, 5.52, 23.04], [-1.26, 5.04, 23.35], [0.02, 6.2, 23.63], [-11.2, 1.36, 24.04], [-2.81, 5.19, 24.15], [-2.79, 2.31, 24.59], [-4.06, 1.14, 24.78], [-1.26, 1.69, 25.22], [-3.07, 3.88, 25.26], [-5.41, 6.45, 25.3], [-2.58, 6.51, 25.24], [-3.99, 7.39, 25.67], [-1.18, 6.4, 26.23], [-1.34, 1.52, 26.96], [-2.76, 4.13, 26.98], [-1.22, 4.96, 27.2], [-2.63, 2.46, 27.53], [-1.43, 7.59, 27.49], [-8.44, 3.97, 7.75], [-10.38, 6.24, 7.16], [-9.71, 1.29, 7.35], [-4.94, 0.01, 7.86], [-9.39, 5.33, 8.05], [-9.47, 2.57, 8.36], [-7.07, 3.57, 9.01], [-11.09, 2.8, 9.25], [-8.21, 2.41, 9.55], [-5.78, 0.0, 9.4], [-9.68, 5.55, 9.72], [-6.95, 5.07, 9.92], [-5.63, 6.18, 10.17], [-5.65, 1.43, 10.44], [-8.43, 5.23, 10.84], [-8.44, 2.24, 11.2], [-9.78, 1.18, 11.42], [-6.88, 1.65, 11.7], [-8.73, 3.85, 11.81], [-11.05, 6.54, 11.86], [-8.23, 6.52, 11.96], [-9.64, 7.45, 12.32], [-6.78, 6.43, 12.9], [-6.78, 1.63, 13.45], [-8.42, 4.09, 13.48], [-6.89, 4.9, 13.72], [-8.2, 2.45, 14.0], [-9.58, 7.74, 14.03], [-6.78, 7.74, 14.03], [-11.01, 2.45, 14.05], [-9.7, 4.9, 14.33], [-5.61, 4.09, 14.58], [-9.59, 1.63, 14.6], [-9.59, 6.43, 15.15], [-6.78, 7.43, 15.72], [-11.01, 6.5, 16.14], [-8.2, 6.54, 16.16], [-5.93, 3.87, 16.26], [-9.7, 1.69, 16.34], [-6.89, 1.16, 16.64], [-5.61, 2.3, 16.91], [-5.61, 5.22, 17.3], [-8.42, 1.35, 17.46], [-8.42, 6.17, 17.85], [-9.7, 5.03, 18.12], [-6.89, 5.56, 18.42], [-8.74, 7.74, 18.5], [-11.01, 2.66, 18.6], [-8.2, 2.63, 18.62], [-9.59, 3.56, 19.03], [-6.78, 2.56, 19.61], [-6.78, 5.5, 20.15], [-8.42, 0.22, 20.18], [-6.89, 1.03, 20.43], [-8.2, 6.32, 20.71], [-9.58, 3.87, 20.73], [-6.78, 3.87, 20.73], [-11.01, 6.32, 20.75], [-9.7, 1.03, 21.04], [-5.61, 0.22, 21.28], [-9.59, 5.5, 21.31], [-9.58, 2.56, 21.86], [-6.78, 3.55, 22.42], [-11.01, 2.63, 22.86], [-8.19, 2.65, 22.87], [-5.92, 7.73, 22.96], [-9.71, 5.54, 23.04], [-6.91, 5.02, 23.33], [-5.63, 6.15, 23.6], [-5.59, 1.36, 23.95], [-8.43, 5.24, 24.17], [-8.38, 2.31, 24.56], [-9.68, 1.2, 24.85], [-6.79, 1.78, 25.08], [-8.73, 3.88, 25.22], [-10.98, 6.58, 25.33], [-8.2, 6.61, 25.18], [-9.55, 7.51, 25.85], [-6.86, 6.47, 26.26], [-6.39, 1.77, 26.81], [-8.49, 3.92, 26.93], [-7.33, 5.15, 27.26], [-7.99, 2.28, 27.35], [-6.66, 0.05, 27.35], [-8.4, 4.35, 48.59], [-11.18, 4.32, 48.63], [-10.25, 6.96, 48.88], [-8.38, 0.43, 46.56], [-7.44, 3.01, 46.48], [-6.47, 5.58, 46.51], [-8.38, 4.31, 44.31], [-7.44, 6.89, 44.31], [-10.22, 6.88, 44.31], [-0.9, 5.6, 42.1], [-7.44, 3.01, 42.1], [-6.48, 5.59, 42.1], [-8.38, 4.31, 39.9], [-7.44, 6.89, 39.9], [-10.22, 6.88, 39.9], [-8.38, 0.44, 37.7], [-7.44, 3.01, 37.7], [-10.22, 3.01, 37.69], [-8.38, 4.31, 35.49], [-11.18, 4.3, 35.49], [-10.22, 6.88, 35.49], [-8.39, 0.43, 33.27], [-7.45, 3.01, 33.35], [-6.47, 5.58, 33.31], [-8.51, 4.42, 31.31], [-7.48, 6.88, 31.06], [-10.24, 7.01, 30.92], [-8.36, 0.5, 28.44], [-7.6, 2.92, 29.42], [-6.48, 5.23, 29.19], [-0.91, 1.77, 48.59], [-3.69, 1.74, 48.63], [-2.77, 4.38, 48.88], [-0.9, 5.59, 46.56], [-11.18, 0.43, 46.48], [-10.21, 2.99, 46.51], [-0.9, 1.73, 44.31], [-11.18, 4.3, 44.31], [-2.73, 4.3, 44.31], [-4.64, 3.02, 42.1], [-11.18, 0.43, 42.1], [-10.22, 3.01, 42.1], [-0.9, 1.73, 39.9], [-11.18, 4.3, 39.9], [-2.73, 4.3, 39.9], [-0.9, 5.6, 37.7], [-11.18, 0.43, 37.7], [-2.73, 0.43, 37.69], [-0.9, 1.73, 35.49], [-3.69, 1.72, 35.49], [-2.73, 4.3, 35.49], [-0.9, 5.64, 33.28], [-11.16, 0.46, 33.24], [-10.27, 3.02, 33.29], [-0.82, 1.79, 30.98], [-11.26, 4.42, 31.06], [-2.77, 4.24, 31.13], [-1.33, 5.99, 28.95], [-11.03, 0.82, 28.66], [-10.31, 3.43, 28.76], [-4.66, 6.94, 48.59], [-7.43, 6.9, 48.63], [-6.51, 1.8, 48.88], [-4.64, 3.01, 46.56], [-3.69, 5.59, 46.48], [-2.72, 0.41, 46.51], [-4.64, 6.89, 44.31], [-3.69, 1.72, 44.31], [-6.48, 1.72, 44.31], [-8.38, 0.44, 42.1], [-3.69, 5.59, 42.1], [-2.73, 0.43, 42.1], [-4.64, 6.89, 39.9], [-3.69, 1.72, 39.9], [-6.48, 1.72, 39.9], [-4.64, 3.02, 37.7], [-3.69, 5.59, 37.7], [-6.48, 5.59, 37.69], [-4.64, 6.89, 35.49], [-7.44, 6.89, 35.49], [-6.48, 1.72, 35.49], [-4.61, 2.97, 33.28], [-3.7, 5.58, 33.31], [-2.7, 0.4, 33.29], [-4.63, 6.86, 31.1], [-3.58, 1.61, 31.07], [-6.36, 1.62, 31.22], [-4.35, 2.7, 28.67], [-3.88, 5.25, 28.95], [-4.28, 7.65, 28.2]], "largest_force_eV_per_A": 0.076}, "notes_on_the_results": {"warnings": ["Si₃N₄'s bare levels, and so the dipole, are those of its partly filled plane, and may be far from a real surface's. So may the line-up, where the crystals hardly bond.", "The joined cell has next to no gap in r²SCAN, so the offsets depend on how the states there are filled.", "The joined cell has rearranged, moving an atom of Sn in HfPdSn by 1.8 Å, and another search could end elsewhere.", "Alone, the slab of Si₃N₄ has rearranged, moving an atom of N by 1.2 Å. Its bare levels are that slab's, and the work is measured against it."]}, "run_times": ["structure search with the learned potential PET-MAD and D3 (258 atoms): 1,221 s on 16 vCPUs (AMD EPYC).", "r²SCAN+rVV10 potentials and edges of a bulk crystal in our DFT code, 2 runs (3 to 28 atoms): 8 to 12 s each on 16 vCPUs (AMD EPYC, Intel Xeon).", "HSE06 band edges of a bulk crystal in our DFT code, 2 runs (3 to 28 atoms): 8 to 12 s each on 16 vCPUs (AMD EPYC).", "r²SCAN+rVV10 relaxation of a slab in our DFT code, 5 runs (90 to 258 atoms): 95 to 1,696 s each on 16 vCPUs (Intel Xeon).", "r²SCAN+rVV10 single point of a slab in our DFT code, 5 runs (90 to 258 atoms): 82 to 3,195 s each on 16 vCPUs (Intel Xeon)."]}